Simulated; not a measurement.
{"formula": "Ba4CdRe2O12", "space_group": "R3m", "property": "effective masses", "method": {"name": "r²SCAN without spin–orbit coupling or phonons, as the bare bands' conductivity masses, averaged over each edge's carriers at 300 K", "program": "The DFT code and BoltzTraP2 26.3.1", "known_error": "We have no test on bands as narrow as its holes', whose masses depend strongly on the functional, and whose real carriers often hop as small polarons, while in our tests the electrons' masses of 12 semiconductors were 8% off HSE06's."}, "notes": ["A carrier's mass is the harmonic mean over directions.", "The distance to the next band is the least at one k-point, among the states within 0.1 eV of the edge.", "Spin–orbit coupling on its heavy atoms can change the masses markedly.", "Coordinates of k are in the reciprocal axes of the conventional cell.", "The remaining notes are on the crystal's structure and ground state.", "The gap of an oxide of Zn, Cd, In or tetravalent Sn in r²SCAN is often half the real one."], "values": {"electron_mass_mₑ": 2.8, "electron_masses_by_direction_mₑ": {"in the ab plane": 1.9, "along c": 16}, "electron_density_of_states_mass_mₑ": 6.6, "effective_density_of_conduction_states_at_300_K_per_cm3": 4.2e+20, "conduction_bottom_at": "zone-boundary point k = (0, 0.5, 1)", "distance_to_the_next_conduction_band_eV": 0.04, "hole_mass_mₑ": 8.0, "hole_masses_by_direction_mₑ": {"in the ab plane": 6.4, "along c": 16}, "hole_density_of_states_mass_mₑ": 15, "effective_density_of_valence_states_at_300_K_per_cm3": 1.4e+21, "valence_top_at": "zone-boundary point k = (0, 0.5, 1)", "distance_to_the_next_valence_band_eV": 0.0}, "structure": {"cell": {"a": 5.853, "c": 29.083}, "sites": [["Ba", "3a", 0, 0, 0], ["Ba", "3a", 0, 0, 0.1553], ["Ba", "3a", 0, 0, 0.411], ["Ba", "3a", 0, 0, 0.5779], ["Cd", "3a", 0, 0, 0.8721], ["Re", "3a", 0, 0, 0.2849], ["Re", "3a", 0, 0, 0.7705], ["O", "9b", 0.152, 0.848, 0.3178], ["O", "9b", 0.1559, 0.8441, 0.7394], ["O", "9b", 0.1825, 0.8175, 0.4793], ["O", "9b", 0.1843, 0.8157, 0.9101]], "relaxed_in": "r²SCAN", "starting_structure": "a guess, made by putting other elements into another crystal's structure, and relaxing or resizing it with learned potentials"}, "ground_state": {"method": "r²SCAN", "program": "dft", "energy_above_hull_meV_per_atom": 0, "magnetic_order": "none"}, "run_times": {"this_property": ["r²SCAN single point with band energies, 2 runs (19 atoms, 32 k-points): 16 s (bands at 28 k-points) and 18 s (bands at 26 k-points) on 4 vCPUs (Intel Xeon).", "r²SCAN single point with band energies, 3 runs (19 atoms, 32 k-points): from 22 s (bands at 172 k-points) to 58 s (bands at 320 k-points) on 16 vCPUs (Intel Xeon), summing to 2.0 min.", "BoltzTraP2, band interpolation and Boltzmann transport (19 atoms, 11 bands, 194 irreducible k-points): 4 s on 4 vCPUs (AMD EPYC).", "Together these used 35 vCPU-minutes."]}}